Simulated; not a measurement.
{"formula": "Pd2Pt6Ga", "space_group": "P4_2/mnm", "property": "orbital make-up of the electronic states", "method": {"name": "r²SCAN, with Löwdin's projections of the states", "program": "our DFT code", "known_error": "In our tests on 61 crystals, our DFT code and VASP agreed within 0.05 eV on a centre and 1 point on a share nine times in ten, but another choice of orbitals often changes a share by 10 to 60% of itself, and typically moves a centre by 0.1 eV, or by 0.3 for an early metal's d and 0.7 for a metal's p."}, "notes": ["Our DFT code projects the states on free atoms' orbitals, made orthogonal by Löwdin's method, and our own script averages over energy, so counts and shares are approximate.", "A shell's centre is the mean energy of the middle 80% of its filled states, over all its element's atoms, and its marks are the means around their 10% and 90% points. Its count includes its share of the bonds, so a formally empty shell has one too.", "Energies are from the Fermi level, and states are counted down to −12 eV, or −17 for Ga 4s and Ga 4p. A shell may have gaps between its marks, so its centre is a mean and needn't be a level. Weight in a distant band can pull a mark far out, and the centre too.", "Densities of states are of both spins, and are converged to about 5%, except beside narrow peaks and in dips. Those at the Fermi level are averaged over about 0.1 eV, so beside a steep edge they take in its tail.", "The rest of the states lies in shells that aren't named, such as most elements' outer s, or in no orbital, as between the atoms. Most metals' empty p shells aren't projected on, so their neighbours' counts and shares take in part of that weight.", "These states are calculated without spin–orbit coupling, which would split Pt 5d."], "structure": {"cell": {"a": 8.317, "c": 3.902}, "sites": [["Pd", "4f", 0.339, 0.339, 0], ["Pt", "4g", 0.334, 0.666, 0], ["Pt", "8i", 0.0034, 0.3305, 0], ["Ga", "2a", 0, 0, 0]], "relaxed_in": "r²SCAN", "starting_structure": "a guess, made by putting other elements into another crystal's structure, and relaxing or resizing it with learned potentials"}, "values": {"filled_shells": {"Pd 4d": {"electrons_per_atom": 9.2, "centre_eV": -2.99, "lower_mark_eV": -5.6, "upper_mark_eV": -0.7}, "Pt 5d": {"electrons_per_atom": 8.9, "centre_eV": -3.29, "lower_mark_eV": -5.9, "upper_mark_eV": -0.7}, "Ga 4s": {"electrons_per_atom": 1.1, "centre_eV": -7.67, "lower_mark_eV": -9.4, "upper_mark_eV": -2.7}, "Ga 4p": {"electrons_per_atom": 2.2, "centre_eV": -4.62, "lower_mark_eV": -7.2, "upper_mark_eV": -1.6}}, "states_at_the_fermi_level_per_eV_per_atom": 0.98, "mean_states_per_eV_per_atom_in_ranges_from_the_fermi_level": {"−1.5 to 0 eV": 1.28, "−0.3 to 0 eV": 0.92, "0 to 0.3 eV": 0.85, "0 to 1.5 eV": 0.45}, "shares_at_the_fermi_level_percent": {"Pt 5d": 69, "Pd 4d": 22, "Ga 4p": 2, "Ga 4s": 1, "the rest": 7}, "states_at_the_fermi_level_per_eV_per_atom_of_its_element": {"Pd 4d": 0.96, "Pt 5d": 1.01, "Ga 4s": 0.098, "Ga 4p": 0.14}}, "ground_state": {"method": "r²SCAN", "program": "our DFT code", "energy_above_hull_meV_per_atom": 1, "magnetic_order": "none"}, "notes_on_the_results": {"notes": ["Within 1.5 eV of the Fermi level the density of states, per eV and atom and averaged over about 0.1 eV, is highest (1.78) at −0.85 eV. Within 1.5 eV of the Fermi level it is lowest (0.19) at the upper end of that range."]}, "run_times": {"this_property": ["Our DFT code, r²SCAN single point with density of states (18 atoms, 225 k-points, 1,088-point k-mesh for the density of states): 69 s on 16 vCPUs (Intel Xeon)."]}}